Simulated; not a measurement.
{"series": "Selective deposition: TiCl₄ [titanium tetrachloride] on a layer of each inhibitor on bare TiN(100)", "what_changes": "the inhibitor", "about": "These values are gathered from the members' own records, and the series may have further members that aren't given here. A pair of members is compared in the methods that have both. The methods disagree on it if two put it in opposite orders, each by more than any stated margin, and it's otherwise too close to tell if one is within that margin. Signs are counted likewise. A percentage is null where the mean size is within the margin. Agreement between methods doesn't show that they're right.", "quantities": [{"quantity": "the whole precursor's adsorption energy on the full layer, in eV", "methods_and_checks": ["Plane-wave PAW DFT on slabs in the DFT code. Learned potentials proposed the structures, r²SCAN+rVV10 converged them, and any other method is a single point on those. Energies have no zero-point terms. Each member has the fastest of its searched reactions, by transition-state theory at 250 °C and 10 Pa, so the sort can change along the series. A product can fall back until its by-product leaves, or until a further step uses it up, which is assumed to take a second. An H atom that splits off an arriving molecule on a metal is assumed not to return. The layer is one packing in a small periodic cell, on an ideal slab, and a missing molecule repeats in every cell. A real layer has a range of gaps, and boundaries and dirt, and can spread aside to make room. A co-reactant can also change it, as by hydrolysing a silane's remaining ligands. So these numbers don't say whether a real film grows. No barrier in a layer has been checked against a measurement. Forty cases on layers were searched again, from another seed and with twice the effort. In r²SCAN+rVV10, 76 bound states moved by 0.06 eV on average (5% of the binding), and three were lower by 0.2 to 0.9 eV. 126 reactions' tops moved by 0.15 eV (13% of their mean distance from the gas's level): 12 were lower by 0.2 to 1.3 eV, and 14 higher by 0.2 to 1.0. So the fastest rate at 250 °C moved over a hundredfold on 17 of 75 faces. Both searches share their potentials and their rules for sites, and can miss the same path. These are calculated steps on ideal slabs, and no forecast of whether or where a film grows, even where the methods agree. A rule that we built on such steps called 22 of 50 published cases of selective deposition rightly (44%), where always saying “no selectivity” gets 25."], "members": [{"member": "AcOH [acetic acid]", "note": "It's held by a transfer of charge, with no bond, and so this depends on its coverage.", "r²SCAN+rVV10": -0.78, "rev-vdW-DF2": -0.58, "optB88-vdW": -0.75}, {"member": "BuSH [butanethiol]", "r²SCAN+rVV10": -0.38, "rev-vdW-DF2": -0.33, "optB88-vdW": -0.49}, {"member": "Hacac [acetylacetone (enol)]", "note": "It's held by a transfer of charge, with no bond, and so this depends on its coverage.", "r²SCAN+rVV10": -1.01, "rev-vdW-DF2": -0.78, "optB88-vdW": -0.98}, {"member": "SiMe₂(NMe₂)₂ [bis(dimethylamino)dimethylsilane]", "r²SCAN+rVV10": -3.06, "rev-vdW-DF2": -2.52, "optB88-vdW": -2.69}, {"member": "aniline", "r²SCAN+rVV10": -0.43, "rev-vdW-DF2": -0.37, "optB88-vdW": -0.53}], "agreement": {"margin": 0.1, "all methods": {"on_each_member's_sign": {"agree": 5, "disagree": 0}, "on_each_pair's_order": {"agree": 9, "disagree": 0, "too_close_to_tell": 1}}, "rev-vdW-DF2 against r²SCAN+rVV10": {"on_each_member's_sign": {"agree": 5, "disagree": 0}, "on_each_pair's_order": {"agree": 9, "disagree": 0, "too_close_to_tell": 1}, "mean_difference": 0.216, "mean_absolute_difference_as_percent_of_the_mean_size": 19.1, "mean_absolute_difference_in_changes_between_members_as_percent_of_their_mean_size": 19.4}, "optB88-vdW against r²SCAN+rVV10": {"on_each_member's_sign": {"agree": 5, "disagree": 0}, "on_each_pair's_order": {"agree": 9, "disagree": 0, "too_close_to_tell": 1}, "mean_difference": 0.044, "mean_absolute_difference_as_percent_of_the_mean_size": 11.3, "mean_absolute_difference_in_changes_between_members_as_percent_of_their_mean_size": 18.4}}}, {"quantity": "the energy of the fastest reaction's top on the full layer, from the reactants, in eV"}, {"quantity": "the whole precursor's adsorption energy on the layer with one molecule missing, in eV", "methods_and_checks": ["Plane-wave PAW DFT on slabs in the DFT code. Learned potentials proposed the structures, r²SCAN+rVV10 converged them, and any other method is a single point on those. Energies have no zero-point terms. Each member has the fastest of its searched reactions, by transition-state theory at 250 °C and 10 Pa, so the sort can change along the series. A product can fall back until its by-product leaves, or until a further step uses it up, which is assumed to take a second. An H atom that splits off an arriving molecule on a metal is assumed not to return. The layer is one packing in a small periodic cell, on an ideal slab, and a missing molecule repeats in every cell. A real layer has a range of gaps, and boundaries and dirt, and can spread aside to make room. A co-reactant can also change it, as by hydrolysing a silane's remaining ligands. So these numbers don't say whether a real film grows. No barrier in a layer has been checked against a measurement. Forty cases on layers were searched again, from another seed and with twice the effort. In r²SCAN+rVV10, 76 bound states moved by 0.06 eV on average (5% of the binding), and three were lower by 0.2 to 0.9 eV. 126 reactions' tops moved by 0.15 eV (13% of their mean distance from the gas's level): 12 were lower by 0.2 to 1.3 eV, and 14 higher by 0.2 to 1.0. So the fastest rate at 250 °C moved over a hundredfold on 17 of 75 faces. Both searches share their potentials and their rules for sites, and can miss the same path. These are calculated steps on ideal slabs, and no forecast of whether or where a film grows, even where the methods agree. A rule that we built on such steps called 22 of 50 published cases of selective deposition rightly (44%), where always saying “no selectivity” gets 25."], "members": [{"member": "AcOH [acetic acid]", "r²SCAN+rVV10": -1.93, "rev-vdW-DF2": -1.36, "optB88-vdW": -1.7}, {"member": "BuSH [butanethiol]", "r²SCAN+rVV10": -0.46, "rev-vdW-DF2": -0.41, "optB88-vdW": -0.58}, {"member": "Hacac [acetylacetone (enol)]", "note": "It binds more strongly beyond a barrier to its entry. It's held by a transfer of charge, with no bond, and so this depends on its coverage.", "r²SCAN+rVV10": -0.99, "rev-vdW-DF2": -0.77, "optB88-vdW": -0.96}, {"member": "SiMe₂(NMe₂)₂ [bis(dimethylamino)dimethylsilane]", "r²SCAN+rVV10": -4.51, "rev-vdW-DF2": -3.97, "optB88-vdW": -4.17}, {"member": "aniline", "r²SCAN+rVV10": -2.74, "rev-vdW-DF2": -2.37, "optB88-vdW": -2.59}], "agreement": {"margin": 0.1, "all methods": {"on_each_member's_sign": {"agree": 5, "disagree": 0}, "on_each_pair's_order": {"agree": 10, "disagree": 0}}, "rev-vdW-DF2 against r²SCAN+rVV10": {"on_each_member's_sign": {"agree": 5, "disagree": 0}, "on_each_pair's_order": {"agree": 10, "disagree": 0}, "mean_difference": 0.35, "mean_absolute_difference_as_percent_of_the_mean_size": 16.5, "mean_absolute_difference_in_changes_between_members_as_percent_of_their_mean_size": 13.8}, "optB88-vdW against r²SCAN+rVV10": {"on_each_member's_sign": {"agree": 5, "disagree": 0}, "on_each_pair's_order": {"agree": 10, "disagree": 0}, "mean_difference": 0.126, "mean_absolute_difference_as_percent_of_the_mean_size": 8.2, "mean_absolute_difference_in_changes_between_members_as_percent_of_their_mean_size": 11.4}}}, {"quantity": "the energy of the fastest reaction's top on the layer with one molecule missing, from the reactants, in eV"}]}